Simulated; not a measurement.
{"material": "C2/c GdNbO₄(110) on Fm-3m SrTe(100)", "family": "junctions of semiconductors and insulators", "design": {"substrate": "SrTe", "film": "GdNbO4", "fit": 1}, "method": "One abrupt interface between two stoichiometric slabs in vacuum, at 0 K, with the film strained to the substrate. Indices are on the axes of each space group's standard setting. Each crystal was relaxed beforehand in r²SCAN+rVV10 in VASP. The learned potential PET-MAD ranked its faces and endings, and with D3 chose the arrangement, and but for magnetic metals and some other magnets set the film's thinning and inner displacements and each slab's far face, which DFT holds as they are. r²SCAN+rVV10 in our DFT code (PAW, 480 eV, dipole correction) relaxed up to 6 Å on each side of the interface, and the same atoms of each slab alone, for up to three pairs of endings. The values are those of the pair with the highest work of separation less the cost of its two cuts, which is the potential's less what the bare slabs gain in DFT. Band edges are those of the unstrained bulk crystals in HSE06, plus any spin–orbit shift from r²SCAN in VASP, lined up by the atoms' potentials in each slab's middle, and followed to the interface along any field there.", "check_against_measurements": {"summary": "The valence offsets were compared with published measurements on 103 pairs, whatever face was measured, and the conduction offsets on 40, many of them derived from measured gaps. They were 0.91 and 0.93 eV off (root mean square). Half of the valence offsets were within 0.38 eV, but 19 missed by over 1 eV, and the worst by 3.9 eV. Sorted afterwards, those with a face that is said to be made neutral by a partly filled plane, or with a warning of a field, did no better than predicting no change, and those with a gap of over 6 eV were about 1.2 eV off. The work and the dipole are unchecked. About a fifth of the library was added after this comparison: most of its magnets, ordered alloys and semimetals, every crystal of over 24 atoms, and those with Pr, Nd or a noble gas.", "properties": {"valence offset": {"bar": "missed, with a mean error in a change of 0.92 eV, against a bar of 0.35 and 1.76 for predicting no change", "least_change_taken_as_resolved": "0.95 eV"}, "conduction offset": {"bar": "missed, with a mean error in a change of 0.70 eV, against a bar of 0.35 and 1.42 for predicting no change", "least_change_taken_as_resolved": "0.95 eV"}}}, "known_limit": "Where our DFT code holds a lanthanide's 4f shell in the core, it uses pslibrary's PAW files with an added f projector. That projector was set by agreement with VASP, so a repeat in VASP isn't wholly independent. Our DFT code often warns that a k-mesh, which is shifted off Γ, lacks the crystal's symmetry. For 107 bulk crystals with that warning, the HSE06 gaps were within 0.1 eV of VASP's. Its effect on the slabs is untested.", "warnings": ["The 4f electrons of Gd are held in the core, as for a trivalent atom, by pslibrary's PAW files with an added f projector that was set by agreement with VASP.", "Nothing tests how far the two crystals would react in time, or whether this interface could be grown. Other faces, endings or oxygen contents can give very different values."], "substrate": {"formula": "SrTe", "space_group": "Fm-3m", "lattice_lengths_A": [6.679, 6.679, 6.679], "face": "(100)", "cells_in_the_ending": 1, "outer_planes_before_relaxing": "SrTe, SrTe at 3.3 Å", "on_the_relaxed_bare_face": "each element's outermost atom lies at a depth of 0.0 Å for Te and 0.1 Å for Sr", "hse06_gap_eV": 2.2, "r2scan_rvv10_gap_without_spin_orbit_coupling_eV": 2.1, "spin_orbit_coupling_included": true, "bare_ionisation_energy_eV": 4.61, "bare_electron_affinity_eV": 2.42}, "film": {"formula": "GdNbO4", "space_group": "C2/c", "lattice_lengths_A": [7.089, 11.015, 5.095], "face": "(110)", "cells_in_the_ending": 1, "outer_planes_before_relaxing": "GdO, O at 0.5 Å, O at 0.8 Å, NbO at 1.4 Å", "on_the_relaxed_bare_face": "each element's outermost atom lies at a depth of 0.0 Å for O, 0.5 Å for Gd and 1.3 Å for Nb", "note": "The lattice lengths are the unstrained crystal's, and the bare levels the strained film's.", "hse06_gap_eV": 5.19, "r2scan_rvv10_gap_without_spin_orbit_coupling_eV": 4.12, "spin_orbit_coupling_included": true, "bare_ionisation_energy_eV": 6.2, "bare_electron_affinity_eV": 1.02}, "fit": "3 cells of GdNbO₄(110) on 4 of SrTe(100), with [1-12] along [001], in 89.2 Å² and 192 atoms; the film is strained by +0.2% and −4.7% in the plane and +2.2% along its normal", "values": {"valence_offset_eV": -2.68, "conduction_offset_eV": 0.31, "work_of_separation_J_per_m2": 0.97, "shortest_distance_across_A": 2.44, "interface_dipole_eV": -1.09, "alignment": "straddling (type I), with the lower conduction edge in SrTe and the higher valence edge in SrTe"}, "standard_errors": {}, "definitions": {"valence_offset_eV": "The film's valence edge less the substrate's.", "conduction_offset_eV": "The film's conduction edge less the substrate's.", "work_of_separation_J_per_m2": "The energy to part the interface into two relaxed slabs, with the film still strained.", "shortest_distance_across_A": "The shortest distance between an atom of the substrate and one of the film.", "interface_dipole_eV": "How far joining raises the film's levels against the substrate's, from where a common vacuum level puts them."}, "search": ["the learned potential PET-MAD, with D3's dispersion, relaxed 32 placings, and has a work of separation of 1.09 J/m² for this one", "SrTe ends, before relaxing and in one cell of its face, in SrTe, SrTe at 3.3 Å", "GdNbO₄ ends, before relaxing and in one cell of its face, in GdO, O at 0.5 Å, O at 0.8 Å, NbO at 1.4 Å", "the potential has no spin, and was given Y in place of Gd"], "other_endings": [], "bonding": "shortest distance across 2.44 Å (O–Sr, the film's atom first); contacts within 1.17 times their covalent radii and 0.7 Å of both atoms' shortest: O–Sr 5.6 per nm² at 2.44–2.72 Å, Gd–Te 4.5 per nm² at 3.06–3.54 Å", "structure": {"cell_A": [[4.723, 4.723, 0.0], [-9.446, 9.446, 0.0], [0.0, 0.0, 51.2]], "symbols": "Sr Te Sr Te Sr Te Sr Te Sr Te Sr Te Sr Te Sr Te Sr Te Sr Te Sr Te Sr Te Sr Te Sr Te Sr Te Sr Te Sr Te Sr Te Sr Te Sr Te Sr Te Sr Te Sr Te Sr Te Gd O O O Nb O O Nb O O O Gd Gd O O O Nb O O Nb O O O Gd Gd O O O Nb O O Nb O O O Gd Gd O O O Nb O O Nb O O O Gd Gd O O O Nb O O Nb O O O Gd Gd O O O Nb O O Nb O O O Gd Gd O O O Nb O O Nb O O O Gd Gd O O O Nb O O Nb O O O Gd Gd O O O Nb O O Nb O O O Gd Gd O O O Nb O O Nb O O O Gd Gd O O O Nb O O Nb O O O Gd Gd O O O Nb O O Nb O O O Gd", "substrate_atoms": 48, "positions_from_the_learned_potential_A": [[-2.36, 7.09, 6.89], [-4.72, 4.73, 6.76], [-4.72, 4.73, 10.11], [-2.36, 7.09, 10.15], [-2.36, 7.08, 13.46], [-4.72, 4.72, 13.46], [0.0, 9.45, 16.8], [-2.36, 7.08, 16.8], [-2.38, 7.0, 20.04], [-0.05, 9.39, 20.09], [-0.19, 9.31, 23.41], [-2.6, 6.99, 23.27], [-7.08, 7.09, 6.89], [-4.72, 9.45, 6.76], [-4.72, 9.45, 10.11], [-7.08, 7.09, 10.15], [-7.08, 7.08, 13.46], [-4.72, 9.45, 13.46], [-4.72, 9.45, 16.8], [-7.08, 7.08, 16.8], [-2.48, 11.76, 20.12], [-4.8, 9.37, 20.02], [-5.02, 9.2, 23.23], [-2.61, 11.57, 23.41], [-7.08, 11.81, 6.89], [-9.44, 9.45, 6.76], [-9.44, 9.45, 10.11], [2.36, 2.37, 10.15], [2.36, 2.36, 13.46], [0.0, 0.0, 13.46], [0.0, 0.0, 16.8], [2.36, 2.36, 16.8], [2.4, 2.47, 20.23], [-9.36, 9.51, 20.15], [-8.79, 9.79, 24.24], [-6.64, 12.11, 23.56], [-2.36, 2.36, 6.89], [0.0, 4.73, 6.76], [0.01, 4.73, 10.11], [-2.36, 2.37, 10.15], [-2.36, 2.36, 13.46], [0.0, 4.72, 13.46], [0.0, 4.72, 16.8], [2.36, 7.08, 16.8], [-2.29, 2.34, 20.14], [0.02, 4.76, 20.17], [-0.01, 4.99, 24.35], [-2.2, 2.48, 23.43], [-3.41, 5.18, 43.92], [-3.89, 11.83, 44.44], [-0.9, 9.85, 43.95], [-5.81, 7.82, 43.39], [-1.68, 8.31, 43.2], [-1.74, 4.42, 42.71], [-3.69, 6.21, 42.1], [-5.41, 6.92, 41.77], [-2.81, 12.18, 41.49], [-1.4, 10.11, 40.92], [-5.06, 8.28, 40.58], [-2.08, 5.45, 40.61], [-0.58, 8.78, 39.29], [-3.9, 5.97, 39.31], [-1.29, 4.16, 38.88], [-3.05, 11.46, 38.56], [-3.64, 7.31, 38.07], [-5.35, 7.95, 37.79], [-0.85, 9.81, 37.28], [-2.56, 10.45, 37.0], [-3.15, 6.3, 36.51], [-1.76, 4.15, 36.2], [-7.03, 7.07, 35.75], [-4.07, 4.27, 35.74], [-2.53, 7.57, 34.44], [-1.15, 9.5, 34.43], [-4.84, 7.69, 33.99], [-3.45, 5.55, 33.67], [-5.61, 6.12, 33.18], [-2.6, 11.48, 32.9], [-1.26, 3.9, 32.39], [-2.97, 4.54, 32.11], [-0.41, 9.83, 31.62], [-5.31, 7.68, 31.31], [-2.68, 5.87, 30.85], [-7.62, 7.8, 30.92], [-4.5, 6.4, 29.62], [-1.55, 3.54, 29.61], [-2.05, 11.17, 29.34], [-0.65, 9.13, 28.76], [-2.81, 9.72, 28.41], [-2.92, 5.59, 28.08], [-4.82, 7.37, 27.49], [-6.43, 8.16, 27.06], [-2.31, 8.64, 26.87], [-2.57, 11.26, 26.7], [-4.4, 4.72, 25.81], [-3.13, 6.68, 26.23], [-4.99, 9.9, 43.92], [-0.74, 2.38, 44.44], [-7.2, 9.85, 43.95], [2.06, 3.1, 43.39], [-7.98, 8.31, 43.2], [-3.32, 9.15, 42.71], [-5.27, 10.93, 42.1], [-6.98, 11.65, 41.77], [0.34, 2.73, 41.49], [-7.7, 10.11, 40.92], [2.81, 3.56, 40.58], [-3.66, 10.17, 40.61], [-6.87, 8.78, 39.29], [-5.48, 10.69, 39.31], [-2.86, 8.88, 38.88], [0.1, 2.01, 38.56], [-5.21, 12.03, 38.07], [2.52, 3.22, 37.79], [-7.15, 9.81, 37.28], [0.59, 1.0, 37.0], [-4.73, 11.02, 36.51], [-3.34, 8.87, 36.2], [0.84, 2.35, 35.75], [-5.65, 8.99, 35.74], [-4.11, 12.29, 34.44], [-7.44, 9.5, 34.43], [-6.42, 12.41, 33.99], [-5.02, 10.27, 33.67], [-7.19, 10.84, 33.18], [0.55, 2.03, 32.9], [-2.83, 8.62, 32.39], [-4.54, 9.26, 32.11], [-6.71, 9.83, 31.62], [2.56, 2.96, 31.31], [-4.29, 10.61, 30.85], [0.26, 3.05, 30.91], [-6.08, 11.1, 29.57], [-3.13, 8.32, 29.59], [1.07, 1.76, 29.08], [-6.97, 9.1, 28.62], [-9.1, 9.64, 28.26], [-4.58, 10.23, 28.05], [-6.4, 12.08, 27.43], [1.34, 3.36, 27.2], [-8.68, 8.72, 26.59], [0.47, 1.84, 26.36], [-5.84, 9.29, 25.65], [-4.75, 11.34, 26.15], [2.88, 5.18, 43.92], [-2.32, 7.11, 44.44], [0.67, 5.12, 43.95], [0.48, 7.82, 43.39], [-0.11, 3.59, 43.2], [-4.89, 13.87, 42.71], [2.6, 6.21, 42.1], [0.89, 6.92, 41.77], [-1.23, 7.46, 41.49], [0.17, 5.39, 40.92], [-3.48, 3.56, 40.58], [-0.51, 0.72, 40.61], [1.0, 4.06, 39.29], [2.39, 5.97, 39.31], [-4.44, 13.6, 38.88], [-1.47, 6.74, 38.56], [-2.06, 2.59, 38.07], [0.95, 7.95, 37.79], [0.72, 5.09, 37.28], [-0.99, 5.72, 37.0], [3.14, 6.3, 36.51], [-4.91, 13.6, 36.2], [-0.74, 7.07, 35.75], [2.22, 4.27, 35.74], [-0.96, 2.85, 34.44], [0.43, 4.77, 34.43], [1.45, 7.69, 33.99], [2.85, 5.55, 33.67], [0.68, 6.12, 33.18], [-1.03, 6.76, 32.9], [-4.41, 13.34, 32.39], [3.33, 4.54, 32.11], [1.17, 5.11, 31.62], [0.98, 7.68, 31.31], [-1.09, 1.14, 30.85], [-1.32, 7.81, 30.89], [1.77, 6.37, 29.64], [-4.66, 12.99, 29.47], [-0.5, 6.47, 29.21], [0.9, 4.34, 28.8], [-1.23, 4.91, 28.44], [3.32, 5.53, 28.12], [1.42, 7.48, 27.62], [-0.24, 8.23, 27.1], [-0.81, 3.99, 26.8], [-0.85, 6.63, 26.27], [1.72, 4.73, 26.02], [-1.8, 1.98, 26.33]], "relaxed_positions_A": [[-2.36, 7.09, 6.89], [-4.72, 4.73, 6.76], [-4.72, 4.73, 10.11], [-2.36, 7.09, 10.15], [-2.36, 7.08, 13.46], [-4.72, 4.72, 13.46], [0.0, 9.45, 16.8], [-2.36, 7.08, 16.8], [-2.41, 7.0, 20.05], [-0.09, 9.39, 20.13], [-0.24, 9.31, 23.48], [-2.61, 6.97, 23.31], [-7.08, 7.09, 6.89], [-4.72, 9.45, 6.76], [-4.72, 9.45, 10.11], [-7.08, 7.09, 10.15], [-7.08, 7.08, 13.46], [-4.72, 9.45, 13.46], [-4.72, 9.45, 16.8], [-7.08, 7.08, 16.8], [-2.48, 11.7, 20.09], [-4.84, 9.35, 20.06], [-5.11, 9.16, 23.3], [-2.72, 11.55, 23.42], [-7.08, 11.81, 6.89], [-9.44, 9.45, 6.76], [-9.44, 9.45, 10.11], [2.36, 2.37, 10.15], [2.36, 2.36, 13.46], [0.0, 0.0, 13.46], [0.0, 0.0, 16.8], [2.36, 2.36, 16.8], [2.35, 2.44, 20.17], [-9.42, 9.49, 20.12], [-9.31, 9.58, 23.35], [-6.92, 11.91, 23.55], [-2.36, 2.36, 6.89], [0.0, 4.73, 6.76], [0.01, 4.73, 10.11], [-2.36, 2.37, 10.15], [-2.36, 2.36, 13.46], [0.0, 4.72, 13.46], [0.0, 4.72, 16.8], [2.36, 7.08, 16.8], [-2.38, 2.38, 20.11], [-0.01, 4.74, 20.18], [-0.01, 4.97, 24.44], [-2.28, 2.48, 23.43], [-3.37, 5.24, 44.08], [-3.85, 11.89, 44.6], [-0.86, 9.91, 44.12], [-5.77, 7.88, 43.56], [-1.64, 8.38, 43.37], [-1.7, 4.49, 42.88], [-3.65, 6.27, 42.26], [-5.36, 6.98, 41.94], [-2.76, 12.24, 41.65], [-1.36, 10.18, 41.09], [-5.01, 8.34, 40.75], [-2.04, 5.51, 40.78], [-0.53, 8.84, 39.46], [-3.86, 6.03, 39.48], [-1.25, 4.22, 39.04], [-3.0, 11.52, 38.72], [-3.59, 7.37, 38.24], [-5.3, 8.01, 37.96], [-0.81, 9.87, 37.44], [-2.52, 10.51, 37.16], [-3.11, 6.36, 36.68], [-1.72, 4.21, 36.36], [-6.99, 7.14, 35.91], [-4.03, 4.33, 35.91], [-2.49, 7.63, 34.6], [-1.1, 9.56, 34.6], [-4.8, 7.75, 34.15], [-3.41, 5.61, 33.83], [-5.57, 6.18, 33.35], [-2.56, 11.54, 33.07], [-1.21, 3.96, 32.55], [-2.92, 4.6, 32.27], [-0.36, 9.89, 31.79], [-5.27, 7.75, 31.47], [-2.62, 5.91, 31.01], [-7.57, 7.87, 31.02], [-4.45, 6.44, 29.73], [-1.52, 3.61, 29.68], [-2.01, 11.18, 29.47], [-0.6, 9.14, 28.87], [-2.75, 9.74, 28.5], [-2.9, 5.59, 28.17], [-4.8, 7.4, 27.65], [-6.41, 8.2, 27.15], [-2.27, 8.65, 26.97], [-2.46, 11.25, 26.79], [-4.42, 4.69, 25.88], [-3.17, 6.71, 26.31], [-4.94, 9.96, 44.08], [-0.7, 2.44, 44.6], [-7.16, 9.91, 44.12], [2.1, 3.16, 43.56], [-7.93, 8.38, 43.37], [-3.27, 9.21, 42.88], [-5.22, 10.99, 42.26], [-6.94, 11.71, 41.94], [0.39, 2.8, 41.65], [-7.65, 10.18, 41.09], [2.86, 3.62, 40.75], [-3.61, 10.23, 40.78], [-6.83, 8.84, 39.46], [-5.43, 10.75, 39.48], [-2.82, 8.94, 39.04], [0.15, 2.08, 38.72], [-5.17, 12.09, 38.24], [2.57, 3.29, 37.96], [-7.11, 9.87, 37.44], [0.63, 1.06, 37.16], [-4.68, 11.08, 36.68], [-3.29, 8.94, 36.36], [0.88, 2.41, 35.91], [-5.6, 9.06, 35.91], [-4.06, 12.36, 34.6], [-7.4, 9.56, 34.6], [-6.37, 12.48, 34.15], [-4.98, 10.33, 33.83], [-7.14, 10.9, 33.35], [0.59, 2.1, 33.07], [-2.79, 8.68, 32.55], [-4.5, 9.32, 32.27], [-6.66, 9.89, 31.79], [2.6, 3.02, 31.47], [-4.23, 10.65, 31.02], [0.3, 3.12, 31.01], [-6.01, 11.16, 29.69], [-3.1, 8.37, 29.71], [1.14, 1.79, 29.27], [-6.89, 9.14, 28.78], [-9.01, 9.69, 28.37], [-4.5, 10.28, 28.16], [-6.33, 12.11, 27.53], [1.41, 3.38, 27.31], [-8.54, 8.7, 26.78], [0.55, 1.81, 26.65], [-5.66, 9.22, 25.76], [-4.66, 11.36, 26.22], [2.93, 5.24, 44.08], [-2.27, 7.17, 44.6], [0.72, 5.19, 44.12], [0.53, 7.88, 43.56], [-0.06, 3.65, 43.37], [-4.85, 13.93, 42.88], [2.65, 6.27, 42.26], [0.94, 6.98, 41.94], [-1.19, 7.52, 41.65], [0.22, 5.45, 41.09], [-3.44, 3.62, 40.75], [-0.46, 0.79, 40.78], [1.04, 4.12, 39.46], [2.44, 6.03, 39.48], [-4.39, 13.67, 39.04], [-1.43, 6.8, 38.72], [-2.02, 2.65, 38.24], [0.99, 8.01, 37.96], [0.77, 5.15, 37.44], [-0.94, 5.79, 37.16], [3.19, 6.36, 36.68], [-4.86, 13.66, 36.36], [-0.69, 7.14, 35.91], [2.27, 4.33, 35.91], [-0.91, 2.91, 34.6], [0.47, 4.84, 34.6], [1.5, 7.75, 34.15], [2.89, 5.61, 33.83], [0.73, 6.18, 33.35], [-0.98, 6.82, 33.07], [-4.36, 13.41, 32.55], [3.38, 4.6, 32.27], [1.21, 5.17, 31.79], [1.03, 7.75, 31.47], [-1.05, 1.19, 31.02], [-1.28, 7.87, 31.01], [1.82, 6.42, 29.73], [-4.62, 13.06, 29.61], [-0.47, 6.5, 29.31], [0.94, 4.37, 28.9], [-1.18, 4.96, 28.46], [3.37, 5.51, 28.25], [1.48, 7.47, 27.66], [-0.21, 8.22, 27.21], [-0.74, 3.99, 26.84], [-0.86, 6.58, 26.46], [1.79, 4.7, 26.06], [-1.69, 1.93, 26.38]], "largest_force_eV_per_A": 0.052}, "run_times": ["structure search with the learned potential PET-MAD and D3 (192 atoms): 376 s on 16 vCPUs (AMD EPYC).", "r²SCAN+rVV10 potentials and edges of a bulk crystal in our DFT code (2 atoms): 7 s on 16 vCPUs (AMD EPYC).", "HSE06 band edges of a bulk crystal in our DFT code (2 atoms): 7 s on 16 vCPUs (AMD EPYC).", "r²SCAN+rVV10 potentials and edges of a bulk crystal in our DFT code (12 atoms): 18 s on 16 vCPUs (AMD EPYC).", "HSE06 band edges of a bulk crystal in our DFT code (12 atoms): 48 s on 16 vCPUs (AMD EPYC).", "r²SCAN+rVV10 relaxation of a slab in our DFT code, 4 runs (144 to 192 atoms): 1,521 to 8,247 s each on 16 vCPUs (Intel Xeon).", "r²SCAN+rVV10 single point of a slab in our DFT code, 2 runs (144 to 192 atoms): 635 to 2,185 s each on 16 vCPUs (Intel Xeon).", "r²SCAN+rVV10 relaxation of a slab in our DFT code (48 atoms): 35 s on 16 vCPUs (Intel Xeon).", "r²SCAN+rVV10 single point of a slab in our DFT code (48 atoms): 24 s on 16 vCPUs (AMD EPYC)."]}